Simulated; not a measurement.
{"reaction": "MoCl2I3 + HI → MoClI4 + HCl", "what": "Protolysis in the gas: the I of HI takes the place of Cl on Mo, and that leaves with its H.", "about": "One reaction of two uncharged molecules in the gas. The first is a precursor for atomic layer or chemical vapour deposition, a fragment of one or the product of its earlier exchanges, and the other a co-reactant, etchant, by-product or radical that it may meet. Such reactions run where doses overlap, and are only analogues of those on a surface. The reaction was listed by rule, so the same pair may react faster in another way, and its molecules may never have been made. Each is taken as a monomer, though some, such as BH3 and many of Al's, dimerise. Formulas show which atoms are joined, and no multiple bonds.", "method": {"program": "PySCF 2.15.1, in Gaussian basis sets with density fitting. Elements beyond Kr have scalar-relativistic core potentials, and lighter ones no relativity.", "search": "The learned potential OrbMol-v2 searched each molecule's shapes, conformers and spins. It sought the path from random guesses with the bonds half made, and by drawing the free molecules together, and followed each saddle down on both sides. Isomers of one complex are taken to interconvert freely.", "structures": "The lowest few forms of each molecule and the lowest path's saddles were relaxed in ωB97X-D3(BJ), in def2-TZVP with def2-SVP on C and H. So were that path's intermediates, and the reactants' complex and the deepest one where the potential binds them by over 34 kJ/mol, in one whole spin. That functional also gave the harmonic vibrations (by finite differences), the dipoles, the Mayer bond orders and the Hirshfeld charges, whose free atoms are spherical, spin-restricted Hartree–Fock ones.", "energies": "Single points on those structures in def2-TZVPD, with no counterpoise correction. ωB97M-V is the main method, and each molecule has the spin that is lowest in it. Open shells are unrestricted, and so is a singlet saddle, pair's complex or molecule with a partly filled d shell, where ωB97X-D3(BJ) finds that lower. Those states were tested for stability only in that functional, from which the others start. The d⁰ molecules of Cr, Ru and Os were tested too, unless a doubt says otherwise, but are taken as open shells only where all four functionals prefer that by 8 kJ/mol or more, since exact exchange favours it. Other singlet molecules are restricted and untested. r²SCAN has no exact exchange, and usually puts barriers too low. Spin–orbit coupling is left out, but for the levels of free O, OH and halogen atoms, which are from separate first-order PBE0 runs in our DFT code.", "CCSD(T)": "On restricted Hartree–Fock orbitals with a frozen core, in def2-TZVPP, plus MP2's change on going to def2-QZVPP. It isn't extrapolated to a complete basis. Transition metals' outer s and p shells, and the d shells of Ga to Br and In to I, are correlated in these valence bases with no counterpoise correction, which overbinds their saddles and complexes (by up to 26 kJ/mol, or 39%, in a few tests in MP2).", "thermal_terms": "Ideal gases at 1 bar, of rigid rotors with unscaled harmonic vibrations, each in one conformer. The entropy of modes under about 100 cm⁻¹ is damped by Grimme's formula. All the methods share these terms.", "rates": "Transition-state theory from the free reactants over each saddle, with Eckart's tunnelling. That is in series with their meeting, as hard spheres 5 Å across, and with the products' parting, by detailed balance with such a meeting (or for a single product, with its falling apart at kT/h). They're forward rates, in the limit of high pressure, with any complex in a steady state. An error of 10 kJ/mol changes one eightfold at 300 °C. The shared entropies' error can be tenfold too, and isn't in the spread."}, "known_errors": ["Against measurements on small molecules, ωB97M-V missed three of our five marks. Its reaction enthalpies are off by 7 kJ/mol on average (8%) in 27 cases with no transition metal, which passed, and by 20 (24%) in 14 with one, which missed. Its 16 rates of abstraction are off threefold on average, which passed. Its 12 other rates are off twentyfold, and their changes between like cases by 106%, which missed. The worst are its only two of transition metals: Ti(NMe2)4 with NH3 is ten million times too slow, for no known reason, and Fe(CO)4 with H2, which changes spin, 20,000 times too fast. Its 20 activation energies are off by 7 kJ/mol (42%), which missed. In that order CCSD(T), which lacks that Ti case, is off by 6%, 16%, elevenfold, eightfold and 21%. Four more cases have no calculated rate. Nearly all the rates are of silanes and germanes, and none is of Mo, W, Ru, Rh or Ir, nor of an exchange between centres, a silylation, an addition to an oxo or a transfer of O.", "In 47 random cases with a rate, most of them small, a separate search from other random starts gave one over ten times higher in 1 (2%), by 300,000 times, and over ten times lower in 2.", "DFT refines only the potential's lowest saddle for a stage, unless that fails. "], "molecules": {"MoCl2I3": {"spin": "doublet", "reacting_bonds": ["Mo–Cl 2.27 Å, order 1.13"], "charges_e": ["Mo +0.47"], "dipole_D": 1.21, "symmetry_number": 1}, "HI": {"spin": "singlet", "reacting_bonds": ["H–I 1.61 Å, order 0.99"], "dipole_D": 0.51, "symmetry_number": 1}, "MoClI4": {"spin": "doublet", "reacting_bonds": ["Mo–I 2.59 Å, order 1.23"], "charges_e": ["Mo +0.42"], "dipole_D": 0.85, "symmetry_number": 4}, "HCl": {"spin": "singlet", "reacting_bonds": ["H–Cl 1.28 Å, order 0.99"], "dipole_D": 1.26, "symmetry_number": 1}}, "reaction_enthalpy_at_298_K_kJ_mol": {"ωB97M-V": -4.7, "PW6B95-D3(BJ)": -13.3, "PBE0-D3(BJ)": -12.3, "r²SCAN-D4": -3.0, "CCSD(T)": -17.1, "range": "14.1 kJ/mol, 140% of their mean size", "signs": "agree"}, "of_which_zero_point_kJ_mol": 1.9, "reaction_entropy_at_298_K_J_mol_K": -16.2, "ωB97M-V_reaction_free_energy_at_1_bar_kJ_mol": {"100 °C": 1.6, "200 °C": 3.7, "300 °C": 5.8, "400 °C": 7.9}, "paths": [{"whole_spin": "doublet", "tries": 216, "path": "The lowest found. A lower one may exist.", "stages": [{"saddle_between": "the reactants' complex and the products' complex, by descents in DFT", "imaginary_mode_cm-1": "576i", "enthalpy_over_the_free_reactants_at_298_K_kJ_mol": {"ωB97M-V": 45.6, "PW6B95-D3(BJ)": 18.6, "PBE0-D3(BJ)": 16.4, "r²SCAN-D4": 18.4, "range": "29.2 kJ/mol, 118% of their mean size", "signs": "agree"}, "of_which_zero_point_kJ_mol": -2.6, "entropy_at_298_K_J_mol_K": -161.4, "parting": ["Mo–Cl 2.50 Å, order 0.71", "H–I 1.79 Å, order 0.59"], "forming": ["Mo–I 2.93 Å, order 0.61", "H–Cl 1.70 Å, order 0.31"], "charge_on_the_first_reactants_atoms_e": -0.03, "spin_on_them": 0.99, "structure_Å": "Mo 0.00 0.00 0.00; Cl -1.13 1.68 0.95; Cl 0.99 -1.96 -1.20; I -0.83 -1.78 1.67; I 0.28 1.19 -2.27; I 2.23 0.58 1.06; I -2.25 -1.14 -1.50; H -0.65 -1.93 -1.63"}]}], "rates": {"°C": [100, 200, 300, 400], "log10_rate_constant_cm3_per_molecule_and_s": {"ωB97M-V": [-21.2, -19.7, -18.8, -18.0], "PW6B95-D3(BJ)": [-17.4, -16.8, -16.3, -16.0], "PBE0-D3(BJ)": [-17.1, -16.5, -16.1, -15.8], "r²SCAN-D4": [-17.4, -16.7, -16.3, -15.9], "range": [4.1, 3.2, 2.7, 2.2]}, "ωB97M-V_log10_chance_per_collision": [-11.5, -10.1, -9.2, -8.5], "ωB97M-V_limited_at_300_°C_by": "a saddle", "ωB97M-V_tunnelling_factor_at_the_highest_saddle": [1.2, 1.1, 1.1, 1.1]}, "run_times": ["search over shapes, conformers and spins, with the learned potential OrbMol-v2, 4 runs (2 to 6 atoms): 7 to 25 s each on 4 vCPUs (AMD EPYC, Intel Xeon).", "ωB97X-D3(BJ) relaxations and vibrations, and single points in four functionals, in PySCF, 2 runs (6 atoms): 7,694 to 7,780 s each on 16 vCPUs (AMD EPYC, Intel Xeon).", "ωB97X-D3(BJ) relaxations and vibrations, and single points in four functionals, in PySCF, 2 runs (2 atoms): 8 to 11 s each on 4 vCPUs (AMD EPYC).", "search for a reaction's path, with the learned potential OrbMol-v2, 2 runs (8 atoms): 128 to 278 s each on 16 vCPUs (AMD EPYC).", "ωB97X-D3(BJ) saddle search and vibrations, and single points in four functionals, in PySCF (8 atoms): 13,251 s on 16 vCPUs (AMD EPYC).", "CCSD(T) in a triple-zeta basis, and MP2 in that and a quadruple-zeta one, in PySCF, 2 runs (6 atoms): 12,313 to 13,820 s each on 32 vCPUs (AMD EPYC).", "CCSD(T) in a triple-zeta basis, and MP2 in that and a quadruple-zeta one, in PySCF, 2 runs (2 atoms): 4 to 5 s each on 4 vCPUs (AMD EPYC)."]}